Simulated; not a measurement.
{"series": "The (111) films of Al (fcc)", "what_changes": "the thickness", "about": "These values are gathered from the members' own records, and the series may have further members that aren't given here. A pair of members is compared in the methods that have both. The methods disagree on it if two put it in opposite orders, each by more than any stated margin, and it's otherwise too close to tell if one is within that margin. Signs are counted likewise. A percentage is null where the mean size is within the margin. Agreement between methods doesn't show that they're right.", "quantities": [{"quantity": "the ballistic conductance per area along [10-1], in 1/(fΩ m²)", "methods_and_checks": ["Plane-wave DFT in VASP, for perfect, free-standing cuts through the crystal, relaxed in r²SCAN in their shortest repeat, and scaled to each other method's lattice. Sizes are nominal. The ballistic conductance counts the open channels at 300 K, and isn't a resistivity. It hasn't been checked against measurements."], "members": [{"member": "0.23 nm, of Al", "r²SCAN": 2.17, "PBEsol": 2.15, "RPBE": 2.09}, {"member": "0.46 nm, of Al2", "r²SCAN": 1.81, "PBEsol": 1.9, "RPBE": 1.87}, {"member": "0.69 nm, of Al3", "r²SCAN": 1.22, "PBEsol": 1.29, "RPBE": 1.27}, {"member": "0.92 nm, of Al4", "r²SCAN": 1.36, "PBEsol": 1.32, "RPBE": 1.28}, {"member": "1.15 nm, of Al5", "r²SCAN": 1.44, "PBEsol": 1.37, "RPBE": 1.34}, {"member": "1.38 nm, of Al6", "r²SCAN": 1.33, "PBEsol": 1.39, "RPBE": 1.36}, {"member": "1.84 nm, of Al8", "r²SCAN": 1.19, "PBEsol": 1.23, "RPBE": 1.21}, {"member": "2.30 nm, of Al10", "r²SCAN": 1.17, "PBEsol": 1.19, "RPBE": 1.16}, {"member": "2.99 nm, of Al13", "r²SCAN": 1.14, "PBEsol": 1.18, "RPBE": 1.17}, {"member": "3.91 nm, of Al17", "r²SCAN": 1.16, "PBEsol": 1.19, "RPBE": 1.17}, {"member": "5.07 nm, of Al22", "r²SCAN": 1.14, "PBEsol": 1.21, "RPBE": 1.19}], "agreement": {"margin": 0.04, "all methods": {"on_each_member's_sign": {"agree": 11, "disagree": 0}, "on_each_pair's_order": {"agree": 41, "disagree": 0, "too_close_to_tell": 14}}, "PBEsol against r²SCAN": {"on_each_member's_sign": {"agree": 11, "disagree": 0}, "on_each_pair's_order": {"agree": 42, "disagree": 0, "too_close_to_tell": 13}, "mean_difference": 0.0264, "mean_absolute_difference_as_percent_of_the_mean_size": 3.6, "mean_absolute_difference_in_changes_between_members_as_percent_of_their_mean_size": 17.4}, "RPBE against r²SCAN": {"on_each_member's_sign": {"agree": 11, "disagree": 0}, "on_each_pair's_order": {"agree": 41, "disagree": 0, "too_close_to_tell": 14}, "mean_difference": -0.00182, "mean_absolute_difference_as_percent_of_the_mean_size": 3.4, "mean_absolute_difference_in_changes_between_members_as_percent_of_their_mean_size": 19.7}}}, {"quantity": "the ballistic conductance per area along [1-21], in 1/(fΩ m²)", "methods_and_checks": ["Plane-wave DFT in VASP, for perfect, free-standing cuts through the crystal, relaxed in r²SCAN in their shortest repeat, and scaled to each other method's lattice. Sizes are nominal. The ballistic conductance counts the open channels at 300 K, and isn't a resistivity. It hasn't been checked against measurements."], "members": [{"member": "0.23 nm, of Al", "r²SCAN": 2.22, "PBEsol": 2.19, "RPBE": 2.13}, {"member": "0.46 nm, of Al2", "r²SCAN": 1.84, "PBEsol": 1.92, "RPBE": 1.89}, {"member": "0.69 nm, of Al3", "r²SCAN": 1.27, "PBEsol": 1.34, "RPBE": 1.32}, {"member": "0.92 nm, of Al4", "r²SCAN": 1.42, "PBEsol": 1.37, "RPBE": 1.33}, {"member": "1.15 nm, of Al5", "r²SCAN": 1.49, "PBEsol": 1.42, "RPBE": 1.38}, {"member": "1.38 nm, of Al6", "r²SCAN": 1.38, "PBEsol": 1.44, "RPBE": 1.4}, {"member": "1.84 nm, of Al8", "r²SCAN": 1.23, "PBEsol": 1.27, "RPBE": 1.25}, {"member": "2.30 nm, of Al10", "r²SCAN": 1.22, "PBEsol": 1.24, "RPBE": 1.2}, {"member": "2.99 nm, of Al13", "r²SCAN": 1.19, "PBEsol": 1.22, "RPBE": 1.2}, {"member": "3.91 nm, of Al17", "r²SCAN": 1.21, "PBEsol": 1.23, "RPBE": 1.2}, {"member": "5.07 nm, of Al22", "r²SCAN": 1.18, "PBEsol": 1.25, "RPBE": 1.23}], "agreement": {"margin": 0.04, "all methods": {"on_each_member's_sign": {"agree": 11, "disagree": 0}, "on_each_pair's_order": {"agree": 41, "disagree": 0, "too_close_to_tell": 14}}, "PBEsol against r²SCAN": {"on_each_member's_sign": {"agree": 11, "disagree": 0}, "on_each_pair's_order": {"agree": 41, "disagree": 0, "too_close_to_tell": 14}, "mean_difference": 0.0218, "mean_absolute_difference_as_percent_of_the_mean_size": 3.5, "mean_absolute_difference_in_changes_between_members_as_percent_of_their_mean_size": 17.7}, "RPBE against r²SCAN": {"on_each_member's_sign": {"agree": 11, "disagree": 0}, "on_each_pair's_order": {"agree": 41, "disagree": 0, "too_close_to_tell": 14}, "mean_difference": -0.0109, "mean_absolute_difference_as_percent_of_the_mean_size": 3.3, "mean_absolute_difference_in_changes_between_members_as_percent_of_their_mean_size": 20.6}}}, {"quantity": "the excess energy over the bulk and any surplus element, for the nominal surface, as a mean of both faces, in J/m²", "methods_and_checks": ["Plane-wave DFT in VASP, for perfect, free-standing cuts through the crystal, relaxed in r²SCAN in their shortest repeat, and scaled to each other method's lattice. Sizes are nominal. The ballistic conductance counts the open channels at 300 K, and isn't a resistivity. It hasn't been checked against measurements."], "members": [{"member": "0.23 nm, of Al", "r²SCAN": 1.0, "PBEsol": 1.04, "RPBE": 0.83}, {"member": "0.46 nm, of Al2", "r²SCAN": 0.91, "PBEsol": 0.95, "RPBE": 0.73}, {"member": "0.69 nm, of Al3", "r²SCAN": 0.89, "PBEsol": 0.94, "RPBE": 0.71}, {"member": "0.92 nm, of Al4", "r²SCAN": 0.97, "PBEsol": 1.0, "RPBE": 0.77}, {"member": "1.15 nm, of Al5", "r²SCAN": 0.95, "PBEsol": 0.98, "RPBE": 0.76}, {"member": "1.38 nm, of Al6", "r²SCAN": 0.93, "PBEsol": 0.97, "RPBE": 0.75}, {"member": "1.84 nm, of Al8", "r²SCAN": 0.93, "PBEsol": 0.96, "RPBE": 0.74}, {"member": "2.30 nm, of Al10", "r²SCAN": 0.93, "PBEsol": 0.96, "RPBE": 0.74}, {"member": "2.99 nm, of Al13", "r²SCAN": 0.92, "PBEsol": 0.96, "RPBE": 0.74}, {"member": "3.91 nm, of Al17", "r²SCAN": 0.93, "PBEsol": 0.96, "RPBE": 0.74}, {"member": "5.07 nm, of Al22", "r²SCAN": 0.92, "PBEsol": 0.96, "RPBE": 0.74}], "agreement": {"margin": 0.03, "all methods": {"on_each_member's_sign": {"agree": 11, "disagree": 0}, "on_each_pair's_order": {"agree": 12, "disagree": 0, "too_close_to_tell": 43}}, "PBEsol against r²SCAN": {"on_each_member's_sign": {"agree": 11, "disagree": 0}, "on_each_pair's_order": {"agree": 17, "disagree": 0, "too_close_to_tell": 38}, "mean_difference": 0.0364, "mean_absolute_difference_as_percent_of_the_mean_size": 3.9, "mean_absolute_difference_in_changes_between_members_as_percent_of_their_mean_size": 22.2}, "RPBE against r²SCAN": {"on_each_member's_sign": {"agree": 11, "disagree": 0}, "on_each_pair's_order": {"agree": 13, "disagree": 0, "too_close_to_tell": 42}, "mean_difference": -0.185, "mean_absolute_difference_as_percent_of_the_mean_size": 19.7, "mean_absolute_difference_in_changes_between_members_as_percent_of_their_mean_size": 27.8}}}]}